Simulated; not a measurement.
{"formula": "Ca2Mg3Ga", "space_group": "Cm", "property": "plasma frequency and Fermi velocity", "method": {"name": "r²SCAN", "program": "The DFT code and BoltzTraP2 26.3.1", "known_error": "In our tests on 28 metals, its plasma frequencies missed the measured ones by 13% in the median and were mostly too high, most of all in the magnets Fe and FeSn, at 1.7 and 2.6 times the measured."}, "notes": ["BoltzTraP2 interpolated the bands from 368 irreducible k-points. The sums over the Fermi surface are at 300 K, without spin–orbit coupling. The plasma frequency is Drude's, unscreened. All electrons are taken to have one mean free path λ, which isn't calculated. Correlations that make electrons heavier are left out."], "values": {"plasma_frequency_eV": 3.68, "rms_fermi_velocity_1e5_m_per_s": 5.61, "resistivity_times_mean_free_path_1e-16_ohm_m2": 22.3, "lowest_plasma_frequency_eV": 2.76, "highest_plasma_frequency_eV": 4.09, "resistivity_times_mean_free_path_along_best_axis_1e-16_ohm_m2": 17.9, "resistivity_times_mean_free_path_along_worst_axis_1e-16_ohm_m2": 34.6}, "structure": {"cell": {"a": 11.252, "b": 4.773, "c": 7.751, "beta": 128.89}, "sites": [["Ca", "2a", 0, 0, 0], ["Ca", "2a", 0.1211, 0, 0.6242], ["Mg", "2a", 0.3733, 0, 0.1953], ["Mg", "2a", 0.4189, 0, 0.6288], ["Mg", "2a", 0.7268, 0, 0.3773], ["Ga", "2a", 0.7157, 0, 0.001]], "relaxed_in": "r²SCAN", "starting_structure": "a guess, made by putting other elements into another crystal's structure, and relaxing or resizing it with learned potentials"}, "ground_state": {"method": "r²SCAN", "program": "dft", "energy_above_hull_meV_per_atom": 77, "magnetic_order": "none"}, "notes_on_the_results": {"notes": ["The plasma frequency is 4.09 eV along b, 4.03 at 21° from [101] and 2.76 at 5° from [10−1], with a root mean square of 3.68. On their own k-mesh, these sums have 0.44 states per eV and atom at the Fermi level.", "The resistivity times λ is 17.9 × 10⁻¹⁶ Ω m² along b, 20.0 at 23° from [101] and 34.6 at 4° from [10−1], with a harmonic mean of 22.3."]}, "run_times": {"this_property": ["r²SCAN single point with band energies (6 atoms, 288 k-points, bands at 128 k-points): 30 s on 4 vCPUs (Intel Xeon).", "r²SCAN single point with band energies, 2 runs (6 atoms, 288 k-points): 10 s (bands at 368 k-points) and 15 s (bands at 320 k-points) on 16 vCPUs (AMD EPYC).", "BoltzTraP2, band interpolation and Boltzmann transport, 2 runs (6 atoms, 5 bands): 4 s (128 irreducible k-points) and 4 s (368 irreducible k-points) on 4 vCPUs (AMD EPYC).", "Together these used 9.2 vCPU-minutes."]}}